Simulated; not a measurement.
{"formula": "CaSO3", "space_group": "P2_1/c", "property": "elastic stiffness", "method": {"name": "r²SCAN, from the stresses under strains of about 1% with the atoms relaxed, at 0 K", "program": "dft", "known_error": "In our tests of r²SCAN on semiconductors and insulators without moments, the bulk modulus was typically 6% from the measured one (167 crystals), and the shear modulus 4%, mostly too high (57)."}, "notes": ["The constants are the independent ones, in Voigt's notation, with x along a and y in the plane of a and b.", "The first three moduli are a polycrystal's, as Hill's means of Reuss's and Voigt's bounds, and they give the sound speeds and the Debye temperature. The hydrostatic bulk modulus is a single crystal's, in the limit of zero pressure. The minimum conductivity is Cahill's estimate of what vibrations alone would carry in the same solid fully disordered, at high temperature, and isn't the crystal's.", "An elastically stable crystal can still have unstable vibrations.", "The remaining notes are on the crystal's structure and ground state.", "The gap in r²SCAN is typically 20 to 30% too narrow, by our tests."], "structure": {"cell": {"a": 6.21, "b": 6.678, "c": 7.977, "beta": 127.73}, "sites": [["Ca", "4e", 0.165, 0.1425, 0.3781], ["S", "4e", 0.3411, 0.665, 0.5967], ["O", "4e", 0.0991, 0.685, 0.9876], ["O", "4e", 0.2158, 0.0105, 0.9424], ["O", "4e", 0.383, 0.5957, 0.7973]], "relaxed_in": "r²SCAN", "starting_structure": "a guess, made by putting other elements into another crystal's structure, and relaxing or resizing it with learned potentials"}, "values": {"bulk_modulus_GPa": 69.7, "shear_modulus_GPa": 37.0, "young_modulus_GPa": 94.4, "poisson_ratio": 0.27, "elastically_stable": true, "elastic_constants_GPa": {"C11": 84.0, "C12": 40.0, "C13": 43.2, "C22": 169, "C23": 43.7, "C33": 161, "C44": 42.8, "C55": 26.6, "C66": 31.7, "C15": -7.9, "C25": -7.7, "C35": -2.1, "C46": -6.7}, "density_g_per_cm3": 3.05, "hydrostatic_bulk_modulus_GPa": 65.2, "bulk_modulus_bounds_GPa": [65.2, 74.3], "shear_modulus_bounds_GPa": [34.7, 39.4], "universal_anisotropy_index": 0.82, "bulk_over_shear_modulus": 1.88, "young_moduli_along_x_y_z_GPa": [65.9, 146, 135], "linear_compressibilities_along_x_y_z_per_TPa": [9.28, 3.14, 2.92], "longitudinal_sound_speed_km_per_s": 6.25, "transverse_sound_speed_km_per_s": 3.48, "mean_sound_speed_km_per_s": 3.88, "debye_temperature_K": 490, "minimum_lattice_thermal_conductivity_W_per_m_K": 1.3}, "ground_state": {"method": "r²SCAN", "program": "dft", "energy_above_hull_meV_per_atom": 85, "magnetic_order": "none"}, "run_times": {"this_property": ["r²SCAN relaxation in a fixed cell for the elastic constants, 9 runs (20 atoms, 72 k-points): from 11 s (4 steps) to 23 s (7 steps) on 16 vCPUs (AMD EPYC), summing to 2.5 min."]}}